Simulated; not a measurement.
{"property": "nucleation of a metal on a surface: a small cluster, flat against heaped", "metal": "In", "atoms": 2, "substrate": "Mo(110), with half a layer of O in threefold hollows (2×1)", "series": ["In clusters on Mo(110), with half a layer of O in threefold hollows (2×1), by the number of atoms", "Clusters of 2 atoms on Mo(110), with half a layer of O in threefold hollows (2×1), by the metal", "Clusters of 2 In atoms, by the substrate"], "slab": "The slab was cut from the bulk crystal, with 4 atomic layers. The lowest 2 are held at the bulk's places. Its cell has 72 atoms. The pattern of O is borrowed from W(110).", "method": "Plane-wave PAW DFT, with a dipole correction, a 3×3 k-mesh and 0.15 eV of Gaussian smearing, from which the energies are extrapolated to none. r²SCAN+rVV10 (cutoff 570 eV) chose the structures. RPBE (510 eV) and PBEsol (510 eV) relaxed those again wherever they give a value, with no wider search. All are on r²SCAN+rVV10's lattice. In the DFT code each final energy had a search for lower electronic states with collinear spins, which doesn't try every magnetic order. There is no spin–orbit, zero-point or thermal term, and no vibrations were calculated. The free atom is in each method's lowest state, which needn't be the real atom's.", "search": "The learned potentials PET-MAD-S v1.6.0 and PET-OMat-S v1.0.0 (with D3) and a third one relaxed 366 random, grown and altered starts, and any that split or came within 4.3 Å of its periodic image was dropped. r²SCAN+rVV10 at 450 eV on a 2×2 k-mesh shifted off Γ began to relax 7 of their low structures, and went on with 4, of which 2 had the full settings. A potential also chose some of the relaxations' steps, but every structure here ends on DFT's own forces (at most 0.06 eV/Å, or 0.08 in the other relaxed methods).", "definitions": "A cluster is heaped if an atom sits on top of others, or stands over 1.2 Å above one and clearly further from the slab, so an upright one counts. Any other is called flat, and can be tilted, puckered or even three-dimensional. Either may be a saddle. One under which a bond of the slab has parted counts apart, as reacted. Reactions, alloying and defects weren't searched for. But for their difference, the energies are of the lower of flat and heaped, and a positive binding is a gain.", "known_errors": "This method missed our own marks against measurements. In r²SCAN+rVV10, dimers' binding on metals had a median error of 47% (0.09 eV; always guessing the measured median gives 34%), too strong in 6 of 14, with the right sign in 10 of 11 changes over 0.1 eV. Lone atoms' binding, nearly all on metals, had a median error of 26% (0.53 eV; always guessing the measured median gives 15%), too strong in 21 of 26, with the right sign in 48 of 62 changes over 0.1 eV. Whether the flat cluster of six is the lower gave the observed wetting in 50 of 59 pairs, and wrongly said 'wets' in 9 and 'does not wet' in 0, while guessing that metals alone are wetted gets 50. No nitride, silica or passivated face was among these. A search of twice the effort from another seed, on 25 random pairs of this sort, ended over 0.1 eV lower for 8 of 129 structures and as much higher for 1 (by at most 1.2 eV, or 11% of that one's binding against free atoms). It found 6 forms that the first hadn't, and missed 3. With a denser mesh (and a metal one layer thicker) or a wider sheet, the binding per atom of 12 clusters of four against free atoms moved by at most 0.09 eV (2%). Heaped less flat moved by at most 0.11 eV (10% of its mean size), but for one case whose new search missed the lowest heap, by 2.0 eV.", "energies_eV": {"binding per atom, against lone adatoms": {"r²SCAN+rVV10": 0.09, "RPBE": 0.02, "PBEsol": 0.09}, "binding of the last atom, against a lone adatom": {"r²SCAN+rVV10": 0.18, "RPBE": 0.03, "PBEsol": 0.17}, "binding per atom, against free atoms": {"r²SCAN+rVV10": 2.82, "RPBE": 2.06, "PBEsol": 2.81}}, "agreement_on_the_sign": {"binding per atom, against lone adatoms": "too close to tell, as a value is within 0.04 eV of zero"}, "forms_not_found": {"heaped": "The potentials' search gave no heaped structure, so DFT tried none."}, "structures_in_r²SCAN+rVV10": {"surface_cell_ang": [[10.89, 0.0], [-3.63, 10.27]], "flat": {"shape": "a line", "raised_atoms": 0, "distances_between_neighbours_ang": [3.11], "each_atom's_nearest_in_the_slab_ang": ["O 2.52", "O 2.53"], "heights_over_the_clean_slab's_highest_atom_but_H_ang": [1.44, 1.43], "largest_move_of_a_slab_atom_but_H_ang": 0.1, "bader_charge_e": 0.74, "atoms'_Hirshfeld_moments_muB": [0.0, 0.0], "moment_of_the_cell_muB": 0.0, "work_function_eV": 4.61, "binding_within_the_cluster_lifted_off_and_frozen_eV": 1.41, "binding_of_that_frozen_cluster_to_the_slab_eV": 4.24, "distance_to_its_periodic_image_ang": 7.8, "atoms_from_its_middle_ang": ["In 0.48 -1.48 0.01", "In -0.48 1.48 -0.01"], "nearest_slab_atoms_ang": ["O -1.60 -1.83 -1.36", "O -2.50 0.76 -1.36", "Mo -0.23 -2.75 -2.58", "Mo 0.56 2.54 -2.60", "Mo 1.45 -0.04 -2.58", "Mo -1.14 -0.17 -2.58", "Mo -2.04 2.41 -2.57", "Mo 2.36 -2.60 -2.56"]}}, "lone_adatom": {"binding_against_the_free_atom_eV": {"r²SCAN+rVV10": 2.74, "RPBE": 2.04, "PBEsol": 2.72}, "in_r²SCAN+rVV10": {"each_atom's_nearest_in_the_slab_ang": ["O 2.48"], "heights_over_the_clean_slab's_highest_atom_but_H_ang": [1.46], "largest_move_of_a_slab_atom_but_H_ang": 0.12, "bader_charge_e": 0.47, "atoms'_Hirshfeld_moments_muB": [0.0], "moment_of_the_cell_muB": 0.0, "work_function_eV": 4.76}}, "free_atom's_unpaired_electrons": {"r²SCAN+rVV10": 1.0, "RPBE": 1.0, "PBEsol": 1.0}, "clean_slab_in_r²SCAN+rVV10": {"work_function_eV": 5.16}, "run_times": ["relaxations with a learned potential, and not DFT, 5 runs (73 to 74 atoms): 1 to 8 s each on one shared H100.", "search for a cluster's structures on the learned potential PET-MAD-S v1.6.0, 2 runs (73 to 74 atoms): 115 to 368 s each on 8 vCPUs (AMD EPYC).", "search for a cluster's structures on the learned potential PET-OMat-S v1.0.0, 2 runs (73 to 74 atoms): 238 to 1,188 s each on 8 vCPUs (AMD EPYC, Intel Xeon).", "r²SCAN+rVV10 points of a first look at a cluster, in the DFT code, 10 runs (73 to 74 atoms): 10 to 11 s each on one H100.", "r²SCAN+rVV10 points of a first look at a cluster (first steps chosen on PET-MAD-S v1.6.0, corrected to them), in the DFT code, 4 runs (73 to 74 atoms): 17 to 19 s each on one H100.", "r²SCAN+rVV10 points that relax a cluster, with the search for lower states (first steps chosen on PET-MAD-S v1.6.0, corrected to them), in the DFT code, 2 runs (73 to 74 atoms): 50 to 56 s each on one H100.", "r²SCAN+rVV10 points that relax a cluster, with the search for lower states, in the DFT code, 2 runs (73 to 74 atoms): 45 s each on one H100.", "RPBE points that relax a cluster, with the search for lower states (first steps chosen on PET-MAD-S v1.6.0, corrected to them), in the DFT code (74 atoms): 35 s on one H100.", "PBEsol points that relax a cluster, with the search for lower states (first steps chosen on PET-MAD-S v1.6.0, corrected to them), in the DFT code (74 atoms): 33 s on one H100.", "r²SCAN+rVV10 single points of a cluster lifted off its slab, with the search for lower states, in the DFT code (2 atoms): 15 s on one H100.", "r²SCAN+rVV10 relaxation of a clean slab (72 atoms): 692 s on 16 vCPUs (AMD EPYC).", "test of whether clusters break a slab's bonds, on the learned potential PET-MAD-S v1.6.0 (76 atoms): 142 s on 4 vCPUs (AMD EPYC).", "test of whether clusters break a slab's bonds, on the learned potential PET-OMat-S v1.0.0 (76 atoms): 190 s on 4 vCPUs (Intel Xeon).", "drawing of a cluster's random starts, 14 runs (73 to 78 atoms): 2 to 5 s each on 4 vCPUs (AMD EPYC, Intel Xeon).", "r²SCAN+rVV10 points of a first look at a cluster (first steps chosen on PET-OMat-S v1.0.0, corrected to them), in the DFT code, 2 runs (73 atoms): 17 s each on one H100.", "r²SCAN+rVV10 points that relax a cluster (first steps chosen on PET-MAD-S v1.6.0, corrected to them), in the DFT code (73 atoms): 21 s on one H100.", "RPBE relaxation of a clean slab, 2 runs (72 atoms): 84 to 401 s each on 16 vCPUs (AMD EPYC).", "RPBE points that relax a cluster, with the search for lower states, in the DFT code (73 atoms): 27 s on one H100.", "PBEsol relaxation of a clean slab, 2 runs (72 atoms): 57 to 295 s each on 16 vCPUs (AMD EPYC).", "PBEsol points that relax a cluster, with the search for lower states, in the DFT code (73 atoms): 26 s on one H100.", "r²SCAN+rVV10 single point of a clean slab, with the search for lower states, in the DFT code (72 atoms): 1,004 s on 16 vCPUs (Intel Xeon).", "r²SCAN+rVV10 states of a free atom in the DFT code (1 atoms): 224 s on 8 vCPUs (AMD EPYC).", "RPBE single point of a clean slab, with the search for lower states, in the DFT code (72 atoms): 368 s on 16 vCPUs (AMD EPYC).", "RPBE states of a free atom in the DFT code (1 atoms): 85 s on 8 vCPUs (Intel Xeon).", "PBEsol single point of a clean slab, with the search for lower states, in the DFT code (72 atoms): 280 s on 16 vCPUs (AMD EPYC).", "PBEsol states of a free atom in the DFT code (1 atoms): 118 s on 8 vCPUs (AMD EPYC)."]}